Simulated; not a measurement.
{"property": "how strain changes a point defect's energies", "host": "α-Al2O3", "formula": "Al2O3", "defect": "F on a site of O paired with Zr on a site of Al", "symbol": "F_O–Zr_Al", "method": "Plane-wave PAW DFT, in a supercell of 190 sites with one k-point away from Γ, Gaussian smearing of 0.01 eV and no symmetry, at 0 K and without vibrations, dispersion or spin–orbit coupling. Each charge starts from its own lowest site, structure and spin, which a search of many sites, rebonded shapes and random moves had found in r²SCAN and HSE06, without strain and with an older build. HSE06 relaxed the atoms to 0.005 eV/Å without strain, and to 0.01 at each strain of the series. DD-r²SCAN and r²SCAN each moved the atoms again, without strain. Each method has its own lattice and elastic constants, and its cutoff's middle is 510 eV in HSE06, 570 eV in DD-r²SCAN and 570 eV in r²SCAN. DD-r²SCAN is a dielectric-dependent global hybrid on r²SCAN, whose 32.2% of exact exchange is the inverse of r²SCAN's optical permittivity. G₀W₀ gives only the slope of the host's gap, on r²SCAN's orbitals and lattice and among 4×4×4 k-points. Each relaxed cell was searched for lower electronic states, with an open shell's net spin held. A strained one starts from the unstrained structure and magnetic order, so another form may come lower under strain. Dipoles come from the stress less the perfect supercell's, averaged over the defect's own symmetry. Charged formation energies have Kumagai and Oba's correction, with r²SCAN's static permittivity and its slope in the strain. Their dipoles take the band edge's own slope, in place of the program's estimated offset.", "known_error": "Against measurements, and as a share of their mean size, HSE06 missed the volumes of 12 dopants in Si, Ge, GaAs and diamond by 20% on average, the pressure shifts of 16 levels in Si, Ge, GaAs and InP by 19%, and the traceless dipoles of 6 defects in Si and diamond by 26%, with every clear sign right. Most of those levels' shifts are largely the band's own. No other host was checked, and so no oxide or nitride.", "definitions": "Strain and stress are positive in tension. The conventional cell's a lies along x and its b in the plane of x and y, and tensors are listed as xx, yy, zz, yz, xz and xy. The elastic dipole is minus the formation energy's slope in the strain, with the atoms' chemical potentials fixed. The relaxation volume is that energy's slope in the pressure, where 1 Å³ is 6.24 meV/GPa. It's the crystal's change of volume at a fixed number of sites. An atom's listed neighbours are only its nearest, and may leave out bonds that are over about a tenth longer. A charged defect's values depend on where its electrons go, and have the Fermi level tied to the valence band's top unless they name the conduction band. Where a strain splits either edge, dipoles and slopes take its mean, while the series takes the highest valence state and the lowest conduction one. Under biaxial strain the crystal is a film on the named plane with a free face, and under uniaxial stress a bar along the named direction with free sides, both by linear elasticity. Planes or directions that are alike in HSE06 are listed apart where another method tells them apart. They may be alike only by chance. Otherwise that method's state has less symmetry, or a slight distortion was averaged away in HSE06, and then which of them is singled out is arbitrary. Slopes are for the printed orientation under each equivalent plane or direction. The series takes at each sign the one that lowers the energy most, as if the defect could turn. Each charge is oriented and turned by itself, so the difference of two charges' printed slopes needn't be a level's. The values hold only for the printed form and its copies under the host's symmetry. Any form on an unlike site or along an unlike bond wasn't strained, though it can lie close in energy and have slopes of the other sign.", "notes": ["At the charge 0: Another spin lay close in the search, so the spin is uncertain.", "By the search it can also take the charge -3, -2 and +2, at which it wasn't strained.", "All the methods share a supercell and k-point that needn't have the host's symmetry. Where an unpaired electron has nearly equal orbitals to choose from, that can pick one or turn the dipole."], "host_crystal": {"space_group": "R-3c", "a_b_c_Å": {"HSE06": [4.753, 4.753, 12.98], "DD-r²SCAN": [4.719, 4.719, 12.89], "r²SCAN": [4.759, 4.759, 12.996]}, "volume_per_atom_Å3": {"HSE06": 8.46, "DD-r²SCAN": 8.29, "r²SCAN": 8.5}, "bulk_modulus_GPa": {"HSE06": 258, "DD-r²SCAN": 277, "r²SCAN": 255}, "elastic_constants_in_HSE06_GPa": {"C11": 500, "C12": 166, "C13": 121, "C14": 21, "C24": -21, "C33": 503, "C44": 150, "C56": 21, "C66": 167}, "band_gap_eV": {"HSE06": 8.17, "DD-r²SCAN": 10.51, "r²SCAN": 7.15}, "gap_under_pressure_meV_per_GPa": {"HSE06": 51.3, "DD-r²SCAN": 50.2, "r²SCAN": 49.6, "G₀W₀": 56.8}, "dipole_to_add_per_unit_charge_for_the_conduction_band_in_HSE06_eV": [17.6, 17.6, 5.3, 0.0, 0.0, 0.0]}, "states": [{"charge": 1, "net_spin_μB": 1, "structure_in_HSE06": {"point_group_within_0.04_Å": "1", "in_words": "One Zr has 5 O at 1.98 to 2.16 Å, 1 F at 2.12 Å and 2 Al at 2.81 to 2.87 Å, and lies on a site of Al, which in the perfect crystal has 6 neighbours at a mean 1.91 Å. One F has 1 Al at 1.79 Å, 1 Al at 1.98 Å and 1 Zr at 2.12 Å, and lies 0.35 Å from a site of O, which in the perfect crystal has 4 neighbours at a mean 1.91 Å. The largest moments, in μB, are 0.68 on Zr.", "nearest_atoms_Å": ["Zr 0.41 0.86 -0.47", "F -0.41 -0.86 0.47", "Al 0.60 -2.10 1.26", "Al -1.96 -0.62 1.68", "O -0.37 2.50 0.31", "O 2.32 0.66 0.33", "O 1.20 2.17 -1.97", "O 1.26 -0.47 -1.93", "O -1.07 0.78 -2.02", "Al 0.47 0.83 -3.27", "Al 0.48 3.66 -1.07"]}, "Bader_charges_and_volumes_in_HSE06": "Zr +2.21 e and 10.9 Å³; F -0.93 e and 9.6 Å³; the perfect host's Al +2.59 e and 3.1 Å³; the perfect host's O -1.72 e and 12.0 Å³", "elastic_dipole_eV": {"HSE06": [18.5, 19.6, 25.9, -4.6, 2.0, -2.3], "DD-r²SCAN": [20.3, 21.1, 26.3, -4.5, 2.0, -2.2], "r²SCAN": [17.7, 20.2, 26.9, -5.2, 2.1, -2.8]}, "relaxation_volume_Å3": {"HSE06": 13.4, "DD-r²SCAN": 13.1, "r²SCAN": 13.7}, "relaxation_volume_with_the_Fermi_level_at_the_conduction_band_Å3": {"HSE06": 21.6, "DD-r²SCAN": 21.2, "r²SCAN": 21.6}, "slopes_of_the_formation_energy": {"meV_per_%_of_biaxial_strain": {"(0 0 1)": {"HSE06": -256, "DD-r²SCAN": -287, "r²SCAN": -252}}, "meV_per_%_of_strain_under_uniaxial_stress": {"[1 0 0]": {"HSE06": -91, "DD-r²SCAN": -104, "r²SCAN": -83}, "[0 1 0]": {"HSE06": -118, "DD-r²SCAN": -128, "r²SCAN": -127}, "[1 1 0]": {"HSE06": -60, "DD-r²SCAN": -72, "r²SCAN": -57}}}}, {"charge": 0, "net_spin_μB": 0, "structure_in_HSE06": {"point_group_within_0.1_Å": "1", "in_words": "One Zr has 5 O at 2.03 to 2.21 Å, 1 F at 2.10 Å, 1 Al at 2.60 Å and 2 Al at 2.78 to 2.90 Å, and lies 0.20 Å from a site of Al, which in the perfect crystal has 6 neighbours at a mean 1.91 Å. One F has 2 Al at 1.72 to 1.86 Å and 1 Zr at 2.10 Å, and lies 0.58 Å from a site of O, which in the perfect crystal has 4 neighbours at a mean 1.91 Å. The host's other largest moves are O by 0.33 Å.", "nearest_atoms_Å": ["Zr 0.29 0.75 -0.67", "F -0.29 -0.75 0.67", "Al 0.61 -2.13 1.17", "Al -1.94 -0.62 1.54", "O -0.37 2.47 0.18", "O 1.27 -0.49 -2.09", "O -1.08 0.87 -2.33", "O 2.25 0.62 0.22", "O 1.16 2.15 -2.14", "Al -1.87 -0.51 -1.36", "Al 0.44 0.88 -3.45", "Al 0.47 3.60 -1.21"]}, "Bader_charges_and_volumes_in_HSE06": "Zr +1.64 e and 12.6 Å³; F -0.93 e and 9.2 Å³", "elastic_dipole_eV": {"HSE06": [17.8, 27.6, 34.6, -8.9, 2.1, -5.9], "DD-r²SCAN": [21.1, 27.8, 33.8, -9.4, 2.3, -6.0], "r²SCAN": [19.1, 27.2, 33.8, -9.0, 2.1, -6.0]}, "relaxation_volume_Å3": {"HSE06": 16.8, "DD-r²SCAN": 16.1, "r²SCAN": 16.9}, "slopes_of_the_formation_energy": {"meV_per_%_of_biaxial_strain": {"(0 0 1)": {"HSE06": -287, "DD-r²SCAN": -327, "r²SCAN": -304}}, "meV_per_%_of_strain_under_uniaxial_stress": {"[1 0 0]": {"HSE06": -54, "DD-r²SCAN": -89, "r²SCAN": -72}, "[0 1 0]": {"HSE06": -194, "DD-r²SCAN": -200, "r²SCAN": -195}, "[1 1 0]": {"HSE06": -54, "DD-r²SCAN": -57, "r²SCAN": -54}}}}, {"charge": -1, "net_spin_μB": 1, "structure_in_HSE06": {"point_group_within_0.04_Å": "1", "in_words": "One Zr has 4 O at 2.06 to 2.22 Å, 1 F at 2.11 Å, 1 O at 2.37 Å, 1 Al at 2.67 Å and 2 Al at 2.86 to 2.96 Å, and lies 0.33 Å from a site of Al, which in the perfect crystal has 6 neighbours at a mean 1.91 Å. One F lies between the sites, with 1 Al at 1.73 Å and 1 Zr at 2.11 Å. A site of O, which in the perfect crystal has 4 neighbours at a mean 1.91 Å, is empty, with 1 Zr at 1.53 Å and 3 Al at 1.85 to 2.06 Å from its middle. The largest moments, in μB, are 0.58 on Zr.", "nearest_atoms_Å": ["Zr 0.25 1.09 -0.20", "F 0.23 -1.02 -0.26", "Al 0.50 -1.55 1.36", "Al -1.85 -0.04 1.71", "Al -2.05 -0.08 -0.87", "O -0.40 2.92 0.50", "O 2.25 1.11 0.52", "O -1.12 1.26 -1.84", "O 1.30 0.08 -1.87", "O 1.15 2.62 -1.77", "Al 0.45 1.32 -3.04", "Al 2.88 -0.09 -0.86"]}, "Bader_charges_and_volumes_in_HSE06": "Zr +1.68 e and 13.0 Å³; F -0.94 e and 8.7 Å³", "elastic_dipole_eV": {"HSE06": [33.4, 30.3, 15.3, -1.8, 3.8, -5.3], "DD-r²SCAN": [35.6, 31.2, 15.9, -1.7, 4.0, -5.0], "r²SCAN": [33.1, 29.5, 15.2, -1.8, 3.9, -4.4]}, "relaxation_volume_Å3": {"HSE06": 16.1, "DD-r²SCAN": 15.8, "r²SCAN": 16.1}, "relaxation_volume_with_the_Fermi_level_at_the_conduction_band_Å3": {"HSE06": 7.9, "DD-r²SCAN": 7.7, "r²SCAN": 8.1}, "slopes_of_the_formation_energy": {"meV_per_%_of_biaxial_strain": {"(0 0 1)": {"HSE06": -564, "DD-r²SCAN": -592, "r²SCAN": -555}}, "meV_per_%_of_strain_under_uniaxial_stress": {"[1 0 0]": {"HSE06": -221, "DD-r²SCAN": -241, "r²SCAN": -222}, "[0 1 0]": {"HSE06": -252, "DD-r²SCAN": -256, "r²SCAN": -238}, "[1 1 0]": {"HSE06": -120, "DD-r²SCAN": -130, "r²SCAN": -127}}}}], "levels": [{"transition": "(+1/0)", "above_the_valence_band_eV": {"HSE06": 6.51, "DD-r²SCAN": 7.81, "r²SCAN": 5.7}, "growth_of_its_distance_from_the_valence_band_meV_per_GPa": {"HSE06": 21, "DD-r²SCAN": 18, "r²SCAN": 20}, "growth_of_its_distance_from_the_conduction_band_meV_per_GPa": {"HSE06": 30, "DD-r²SCAN": 32, "r²SCAN": 30}}, {"transition": "(0/-1)", "above_the_valence_band_eV": {"HSE06": 6.66, "DD-r²SCAN": 7.9, "r²SCAN": 5.82}, "growth_of_its_distance_from_the_valence_band_meV_per_GPa": {"HSE06": -4, "DD-r²SCAN": -2, "r²SCAN": -5}, "growth_of_its_distance_from_the_conduction_band_meV_per_GPa": {"HSE06": 55, "DD-r²SCAN": 52, "r²SCAN": 55}}], "agreement_of_the_methods": "Each of the defect's volumes and slopes has 3 methods. Of the 21 that aren't close to zero, they agree on every sign, and their range is a median 7% of the largest size. They agree on the order of the charges' volumes.", "series_in_HSE06": {"hydrostatic_pressure": {"volume_change_%": [-1.5, 0.0, 1.5], "pressure_GPa": [3.99, 0.0, -3.74], "band_gap_eV": [8.369, 8.17, 7.973], "charge_+1": {"change_in_formation_energy_meV": [326, 0, -319], "the_same_at_the_conduction_band_meV": [525, 0, -516], "mean_distance_from_Zr_to_its_5_nearest_O_Å": [2.093, 2.1, 2.106], "mean_distance_from_F_to_its_2_nearest_Al_Å": [1.878, 1.884, 1.889]}, "charge_0": {"change_in_formation_energy_meV": [408, 0, -401], "mean_distance_from_Zr_to_its_5_nearest_O_Å": [2.127, 2.135, 2.142], "mean_distance_from_F_to_its_2_nearest_Al_Å": [1.784, 1.794, 1.805]}, "charge_-1": {"change_in_formation_energy_meV": [383, 0, -389], "mean_distance_from_Zr_to_its_4_nearest_O_Å": [2.126, 2.136, 2.146], "mean_distance_from_F_to_its_1_nearest_Al_Å": [1.749, 1.728, 1.712]}, "(+1/0)_above_the_valence_band_eV": [6.594, 6.512, 6.431], "(0/-1)_above_the_valence_band_eV": [6.638, 6.664, 6.675]}, "biaxial_strain_on_(0 0 1)": {"strain_%": [-2.0, -1.0, 0.0, 1.0, 2.0], "stress_GPa": [-13.01, -6.29, 0.0, 5.88, 11.37], "volume_change_per_unit_strain": 1.52, "band_gap_eV": [8.594, 8.408, 8.17, 7.843, 7.519], "rise_of_the_valence_top_beyond_its_mean_slope_meV": [222, 88, 0, -2, -6], "charge_+1": {"change_in_formation_energy_meV": [708, 338, 0, -262, -535], "the_same_at_the_conduction_band_meV": [1132, 576, 0, -589, -1186], "mean_distance_from_Zr_to_its_5_nearest_O_Å": [2.078, 2.089, 2.1, 2.11, 2.121], "mean_distance_from_F_to_its_2_nearest_Al_Å": [1.831, 1.856, 1.884, 1.91, 1.935]}, "charge_0": {"change_in_formation_energy_meV": [555, 282, 0, -292, -597], "mean_distance_from_Zr_to_its_5_nearest_O_Å": [2.115, 2.125, 2.135, 2.145, 2.156], "mean_distance_from_F_to_its_2_nearest_Al_Å": [1.771, 1.782, 1.794, 1.808, 1.828]}, "charge_-1": {"change_in_formation_energy_meV": [836, 452, 0, -577, -1174], "mean_distance_from_Zr_to_its_4_nearest_O_Å": [2.114, 2.123, 2.136, 2.148, 2.159], "mean_distance_from_F_to_its_1_nearest_Al_Å": [1.789, 1.768, 1.728, 1.698, 1.687]}, "(+1/0)_above_the_valence_band_eV": [6.359, 6.457, 6.512, 6.483, 6.45], "(0/-1)_above_the_valence_band_eV": [6.944, 6.834, 6.664, 6.379, 6.087], "notes": ["At +1% and +2%, the two levels of the charge 0 are in reverse order, so it isn't stable at any Fermi level there."]}, "uniaxial_stress_along_[1 0 0]_unless_another_is_named": {"strain_%": [-1.0, 0.0, 1.0], "stress_GPa": [-4.3, 0.0, 4.23], "volume_change_per_unit_strain": 0.53, "band_gap_eV": [8.242, 8.17, 8.053], "rise_of_the_valence_top_beyond_its_mean_slope_meV": [40, 0, 0], "charge_+1": {"direction": ["[1 1 0]", null, "[0 1 0]"], "change_in_formation_energy_meV": [98, 0, -121], "the_same_at_the_conduction_band_meV": [170, 0, -238], "mean_distance_from_Zr_to_its_5_nearest_O_Å": [2.096, 2.1, 2.104], "mean_distance_from_F_to_its_2_nearest_Al_Å": [1.874, 1.884, 1.887]}, "charge_0": {"direction": ["[1 0 0]", null, "[0 1 0]"], "change_in_formation_energy_meV": [48, 0, -200], "mean_distance_from_Zr_to_its_5_nearest_O_Å": [2.132, 2.135, 2.139], "mean_distance_from_F_to_its_2_nearest_Al_Å": [1.787, 1.794, 1.802]}, "charge_-1": {"direction": ["[1 1 0]", null, "[0 1 0]"], "change_in_formation_energy_meV": [79, 0, -280], "mean_distance_from_Zr_to_its_4_nearest_O_Å": [2.136, 2.136, 2.145], "mean_distance_from_F_to_its_1_nearest_Al_Å": [1.717, 1.728, 1.692]}, "(+1/0)_above_the_valence_band_eV": [6.462, 6.512, 6.434], "(0/-1)_above_the_valence_band_eV": [6.694, 6.664, 6.584]}}, "run_times": ["HSE06 relaxation and search for lower states of the perfect supercell, in the DFT code (190 atoms): 35 s on one H200.", "HSE06 relaxation and search for lower states, in the DFT code, 3 runs (190 atoms): 32 to 67 s each on one H100.", "HSE06 relaxations and searches for lower states under strain of the perfect supercell, in the DFT code (190 atoms): 43 s on one H100.", "HSE06 relaxations and searches for lower states under strain of the perfect supercell, in the DFT code, 4 runs (190 atoms): 38 to 74 s each on one H200.", "HSE06 relaxations and searches for lower states under strain, in the DFT code, 3 runs (190 atoms): 244 to 536 s each on one H100.", "DD-r²SCAN relaxation and search for lower states of the perfect supercell, in the DFT code (190 atoms): 36 s on one H200.", "DD-r²SCAN relaxation and search for lower states, in the DFT code, 3 runs (190 atoms): 49 to 151 s each on one H100.", "r²SCAN relaxation and search for lower states of the perfect supercell, in the DFT code (190 atoms): 118 s on 8 vCPUs (AMD EPYC).", "r²SCAN relaxation and search for lower states, in the DFT code, 3 runs (190 atoms): 376 to 1,591 s each on 8 vCPUs (AMD EPYC 9755)."]}